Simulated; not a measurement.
{"material": "P2/c NiWO₄(120) on Pmmn CrSBr(001)", "family": "junctions of semiconductors and insulators", "design": {"substrate": "CrSBr", "film": "NiWO4", "fit": 1}, "method": "One abrupt interface between two stoichiometric slabs in vacuum, at 0 K, with the film strained to the substrate. Indices are on the axes of each space group's standard setting. Each crystal was relaxed beforehand in r²SCAN+rVV10 in VASP. The learned potential PET-MAD ranked its faces and endings, and with D3 chose the arrangement, and but for magnetic metals and some other magnets set the film's thinning and inner displacements and each slab's far face, which DFT holds as they are. r²SCAN+rVV10 in our DFT code (PAW, 480 eV, dipole correction) relaxed up to 6 Å on each side of the interface, and the same atoms of each slab alone, for up to three pairs of endings. The values are those of the pair with the highest work of separation less the cost of its two cuts, which is the potential's less what the bare slabs gain in DFT. Band edges are those of the unstrained bulk crystals in HSE06, plus any spin–orbit shift from r²SCAN in VASP, lined up by the atoms' potentials in each slab's middle, and followed to the interface along any field there.", "check_against_measurements": {"summary": "The valence offsets were compared with published measurements on 103 pairs, whatever face was measured, and the conduction offsets on 40, many of them derived from measured gaps. They were 0.91 and 0.93 eV off (root mean square). Half of the valence offsets were within 0.38 eV, but 19 missed by over 1 eV, and the worst by 3.9 eV. Sorted afterwards, those with a face that is said to be made neutral by a partly filled plane, or with a warning of a field, did no better than predicting no change, and those with a gap of over 6 eV were about 1.2 eV off. The work and the dipole are unchecked. About a fifth of the library was added after this comparison: most of its magnets, ordered alloys and semimetals, every crystal of over 24 atoms, and those with Pr, Nd or a noble gas.", "properties": {"valence offset": {"bar": "missed, with a mean error in a change of 0.92 eV, against a bar of 0.35 and 1.76 for predicting no change", "least_change_taken_as_resolved": "0.95 eV"}, "conduction offset": {"bar": "missed, with a mean error in a change of 0.70 eV, against a bar of 0.35 and 1.42 for predicting no change", "least_change_taken_as_resolved": "0.95 eV"}}}, "warnings": ["HSE06 can miss a magnet's gap by over 1 eV. It makes those of iron(III)'s and chromium(III)'s oxides too wide, and those of manganese(II)'s compounds too narrow.", "Only one relative direction of the two magnets' spins was tried.", "Nothing tests how far the two crystals would react in time, or whether this interface could be grown. Other faces, endings or oxygen contents can give very different values."], "caution": "Some of these results are doubtful; see the notes after them.", "substrate": {"formula": "CrSBr", "space_group": "Pmmn", "lattice_lengths_A": [3.525, 4.746, 7.974], "face": "(001)", "cells_in_the_ending": 1, "outer_planes_before_relaxing": "Br, Cr at 1.8 Å, S at 2.2 Å", "on_the_relaxed_bare_face": "each element's outermost atom lies at a depth of 0.0 Å for Br, 1.8 Å for Cr and 2.2 Å for S", "hse06_gap_eV": 1.73, "r2scan_rvv10_gap_without_spin_orbit_coupling_eV": 0.89, "spin_orbit_coupling_included": true, "bare_ionisation_energy_eV": 6.88, "bare_electron_affinity_eV": 5.14}, "film": {"formula": "NiWO4", "space_group": "P2/c", "lattice_lengths_A": [4.557, 5.634, 4.89], "face": "(120)", "cells_in_the_ending": 1, "outer_planes_before_relaxing": "Ni, O₂ at 0.4 Å, WO at 1.4 Å, O₃ at 1.7 Å (the cut goes through a plane of O₄, and leaves it partly filled, with O₂)", "on_the_relaxed_bare_face": "each element's outermost atom lies at a depth of 0.0 Å for O, 0.6 Å for Ni and 1.3 Å for W", "note": "The lattice lengths are the unstrained crystal's, and the bare levels the strained film's.", "hse06_gap_eV": 3.89, "r2scan_rvv10_gap_without_spin_orbit_coupling_eV": 2.11, "spin_orbit_coupling_included": false, "bare_ionisation_energy_eV": 8.18, "bare_electron_affinity_eV": 4.29}, "fit": "1 cell of NiWO₄(120) on 3 of CrSBr(001), with [001] along [010], in 50.2 Å² and 150 atoms; the film is strained by −1.3% and −3.0% in the plane and +3.0% along its normal", "values": {"valence_offset_eV": -0.78, "conduction_offset_eV": 1.38, "work_of_separation_J_per_m2": 0.29, "shortest_distance_across_A": 3.12, "interface_dipole_eV": 0.53, "alignment": "straddling (type I), with the lower conduction edge in CrSBr and the higher valence edge in CrSBr"}, "standard_errors": {}, "definitions": {"valence_offset_eV": "The film's valence edge less the substrate's.", "conduction_offset_eV": "The film's conduction edge less the substrate's.", "work_of_separation_J_per_m2": "The energy to part the interface into two relaxed slabs, with the film still strained.", "shortest_distance_across_A": "The shortest distance between an atom of the substrate and one of the film.", "interface_dipole_eV": "How far joining raises the film's levels against the substrate's, from where a common vacuum level puts them."}, "search": ["the learned potential PET-MAD, with D3's dispersion, relaxed 32 placings, and has a work of separation of 0.24 J/m² for this one", "CrSBr ends, before relaxing and in one cell of its face, in Br, Cr at 1.8 Å, S at 2.2 Å", "NiWO₄ ends, before relaxing and in one cell of its face, in Ni, O₂ at 0.4 Å, WO at 1.4 Å, O₃ at 1.7 Å (the cut goes through a plane of O₄, and leaves it partly filled, with O₂)", "the potential has no spin, and was given Al in place of Cr and Mg in place of Ni", "in the search, magnetic CrSBr kept its bulk's structure throughout"], "other_endings": [], "bonding": "shortest distance across 3.12 Å (Ni–Br, the film's atom first); contacts within 1.17 times their covalent radii and 0.7 Å of both atoms' shortest: none", "magnetism": ["bulk CrSBr is ferromagnetic, with 3.1 µB on Cr and 3.0 µB for each formula unit, which came lowest from 7 collinear starts in VASP's r²SCAN before it was relaxed, though another nearly ties with it; longer and non-collinear orders weren't tried, and the real crystal's may differ", "in our DFT code's spheres, which differ from VASP's, its magnetic atoms nearest the interface have 2.8 µB on Cr, against 2.8 µB on Cr at the bare face; inside the slab they have 2.8 µB on Cr", "CrSBr's spin–orbit shifts are for one arbitrary direction of its spins", "bulk NiWO₄ is antiferromagnetic, with 1.6 µB on Ni, which came lowest from 7 collinear starts in VASP's r²SCAN before it was relaxed, by 11 meV for each magnetic atom; longer and non-collinear orders weren't tried, and the real crystal's may differ", "in our DFT code's spheres, which differ from VASP's, its magnetic atoms nearest the interface have 1.6 µB on Ni, against 1.6 µB on Ni at the bare face; inside the slab they have 1.6 µB on Ni", "NiWO₄'s cells are counted as magnetic ones, and its slab's moments needn't cancel", "NiWO₄'s edges leave out spin–orbit coupling", "with spins started as in the bulk, the joined cell has 54.0 µB, and its parts 54.0"], "moments_of_the_structures_atoms_bohr_magnetons": [-0.0, 2.78, -0.11, -0.11, 2.78, -0.0, -0.0, 2.78, -0.11, -0.11, 2.78, -0.0, -0.0, 2.78, -0.11, -0.11, 2.78, -0.0, -0.0, 2.78, -0.11, -0.11, 2.78, -0.0, -0.0, 2.78, -0.11, -0.11, 2.78, -0.0, -0.0, 2.78, -0.11, -0.11, 2.78, 0.01, -0.0, 2.78, -0.11, -0.11, 2.78, -0.0, -0.0, 2.78, -0.11, -0.11, 2.78, -0.0, -0.0, 2.78, -0.11, -0.11, 2.79, -0.0, -1.58, -0.04, -0.05, -0.01, -0.03, 0.03, 0.02, -0.04, 0.0, 1.64, 0.02, -0.1, 0.02, -0.07, -1.64, 0.0, 0.02, -0.05, -0.07, 0.03, -0.0, -1.62, -0.05, 0.02, -0.03, 0.04, 1.63, -0.01, -0.02, 0.06, 0.05, -0.02, -0.0, 1.63, 0.05, -0.02, 0.02, -0.05, -1.62, 0.0, 0.02, -0.06, -0.06, 0.02, 0.0, -1.62, -0.05, 0.02, -0.02, 0.05, 1.62, -0.0, -0.02, 0.06, 0.06, -0.02, -0.0, 1.62, 0.05, -0.02, 0.02, -0.05, -1.63, 0.01, 0.02, -0.06, -0.06, 0.02, 0.0, -1.62, -0.05, 0.03, -0.02, 0.05, 1.61, 0.0, -0.03, 0.07, 0.05, -0.02, -0.0, 1.62, 0.07, -0.02, 0.1, -0.02, -1.61, -0.0, 0.04, -0.02, -0.03, 0.03, 0.01, 0.05, 0.03, 1.58], "structure": {"cell_A": [[0.0, 4.746, 0.0], [-10.576, 0.0, 0.0], [0.0, 0.0, 57.6]], "symbols": "Br Cr S S Cr Br Br Cr S S Cr Br Br Cr S S Cr Br Br Cr S S Cr Br Br Cr S S Cr Br Br Cr S S Cr Br Br Cr S S Cr Br Br Cr S S Cr Br Br Cr S S Cr Br Ni O O W O O O O W Ni O O O O Ni W O O O O W Ni O O O O Ni W O O O O W Ni O O O O Ni W O O O O W Ni O O O O Ni W O O O O W Ni O O O O Ni W O O O O W Ni O O O O Ni W O O O O W Ni O O O O Ni W O O O O W O O Ni", "substrate_atoms": 54, "positions_from_the_learned_potential_A": [[-7.05, 2.37, 6.87], [-5.29, 2.37, 8.65], [-5.29, 0.0, 9.05], [-7.05, 2.37, 10.26], [-7.05, 0.0, 10.67], [-5.29, 0.0, 12.44], [-7.05, 2.37, 14.85], [-5.29, 2.37, 16.62], [-5.29, 0.0, 17.03], [-7.05, 2.37, 18.24], [-7.05, 0.0, 18.64], [-5.29, 0.0, 20.42], [-7.05, 2.37, 22.82], [-5.29, 2.37, 24.6], [-5.29, 0.0, 25.0], [-7.05, 2.37, 26.21], [-7.05, 0.0, 26.61], [-5.29, 0.0, 28.39], [-3.53, 2.37, 6.87], [-1.76, 2.37, 8.65], [-1.76, 0.0, 9.05], [-3.53, 2.37, 10.26], [-3.53, 0.0, 10.67], [-1.76, 0.0, 12.44], [-3.53, 2.37, 14.85], [-1.76, 2.37, 16.62], [-1.76, 0.0, 17.03], [-3.53, 2.37, 18.24], [-3.53, 0.0, 18.64], [-1.76, 0.0, 20.42], [-3.53, 2.37, 22.82], [-1.76, 2.37, 24.6], [-1.76, 0.0, 25.0], [-3.53, 2.37, 26.21], [-3.53, 0.0, 26.61], [-1.76, 0.0, 28.39], [0.0, 2.37, 6.87], [-8.81, 2.37, 8.65], [-8.81, 0.0, 9.05], [0.0, 2.37, 10.26], [0.0, 0.0, 10.67], [-8.81, 0.0, 12.44], [0.0, 2.37, 14.85], [-8.81, 2.37, 16.62], [-8.81, 0.0, 17.03], [0.0, 2.37, 18.24], [0.0, 0.0, 18.64], [-8.81, 0.0, 20.42], [0.0, 2.37, 22.82], [-8.81, 2.37, 24.6], [-8.81, 0.0, 25.0], [0.0, 2.37, 26.21], [0.0, 0.0, 26.61], [-8.81, 0.0, 28.39], [-6.52, 3.36, 50.11], [-5.0, 2.27, 50.58], [-8.33, 3.42, 50.73], [-9.4, 4.12, 49.46], [-8.75, 0.99, 49.27], [-0.56, 4.18, 49.77], [-3.03, 0.68, 49.41], [-5.75, 0.09, 49.1], [-4.51, 1.51, 49.05], [-2.1, 3.95, 48.45], [-1.16, 2.25, 47.98], [-6.34, 2.52, 48.19], [-3.92, 3.05, 48.1], [-9.07, 3.3, 47.9], [-8.02, 1.61, 47.49], [-5.56, 3.92, 47.1], [-4.52, 0.7, 47.0], [-7.14, 4.68, 46.73], [-9.74, 0.85, 46.68], [-1.81, 4.74, 46.57], [-0.81, 1.54, 46.43], [-8.95, 3.95, 45.88], [-7.86, 2.29, 45.5], [-2.39, 2.35, 45.47], [-0.09, 3.05, 45.44], [-5.18, 3.15, 45.55], [-4.11, 1.47, 45.08], [-1.67, 3.87, 44.5], [-0.65, 0.66, 44.36], [-3.3, 4.53, 44.22], [-5.91, 0.86, 44.2], [-8.56, 4.73, 44.06], [-7.54, 1.52, 43.92], [-5.09, 3.92, 43.44], [-3.98, 2.2, 43.07], [-9.14, 2.33, 43.0], [-6.81, 3.05, 42.95], [-1.4, 3.18, 42.88], [-0.29, 1.47, 42.52], [-8.42, 3.87, 42.04], [-7.4, 0.66, 41.89], [-10.05, 4.52, 41.75], [-2.08, 0.85, 41.73], [-4.73, 4.72, 41.6], [-3.71, 1.51, 41.45], [-1.26, 3.91, 40.97], [-0.16, 2.19, 40.6], [-5.32, 2.33, 40.53], [-2.99, 3.05, 40.48], [-8.15, 3.18, 40.41], [-7.04, 1.46, 40.05], [-4.59, 3.86, 39.57], [-3.57, 0.65, 39.42], [-6.23, 4.52, 39.28], [-8.83, 0.85, 39.26], [-0.91, 4.72, 39.13], [-10.46, 1.51, 38.98], [-8.01, 3.91, 38.5], [-6.91, 2.19, 38.13], [-1.49, 2.32, 38.06], [-9.74, 3.04, 38.02], [-4.32, 3.17, 37.95], [-3.22, 1.46, 37.58], [-0.77, 3.85, 37.1], [-10.32, 0.65, 36.95], [-2.4, 4.51, 36.82], [-5.0, 0.84, 36.79], [-7.66, 4.71, 36.66], [-6.65, 1.5, 36.52], [-4.2, 3.9, 35.94], [-3.12, 2.21, 35.46], [-8.22, 2.32, 35.59], [-5.92, 3.02, 35.55], [-0.45, 3.09, 35.52], [-9.94, 1.43, 35.13], [-7.5, 3.83, 34.59], [-6.51, 0.63, 34.45], [-9.14, 4.54, 34.33], [-1.16, 0.69, 34.28], [-3.77, 4.64, 34.03], [-2.75, 1.43, 33.91], [-0.29, 3.78, 33.49], [-9.8, 2.11, 33.15], [-4.4, 2.29, 32.94], [-1.97, 2.82, 32.8], [-7.14, 3.12, 33.04], [-6.23, 1.41, 32.57], [-3.8, 3.82, 31.99], [-2.58, 0.49, 31.91], [-5.29, 4.66, 31.64], [-7.75, 1.23, 31.25], [-10.17, 4.46, 31.75], [-9.49, 1.33, 31.58], [-10.54, 2.07, 30.33], [-3.38, 3.03, 30.46], [-1.83, 1.92, 30.81]], "relaxed_positions_A": [[-7.05, 2.37, 6.87], [-5.29, 2.37, 8.65], [-5.29, 0.0, 9.05], [-7.05, 2.37, 10.26], [-7.05, 0.0, 10.67], [-5.29, 0.0, 12.44], [-7.05, 2.37, 14.85], [-5.29, 2.37, 16.62], [-5.29, 0.0, 17.03], [-7.05, 2.37, 18.24], [-7.05, 0.0, 18.64], [-5.29, 0.0, 20.42], [-7.05, 2.37, 22.82], [-5.29, 2.38, 24.6], [-5.28, 0.0, 25.01], [-7.05, 2.37, 26.21], [-7.05, 0.0, 26.62], [-5.3, 0.02, 28.4], [-3.53, 2.37, 6.87], [-1.76, 2.37, 8.65], [-1.76, 0.0, 9.05], [-3.53, 2.37, 10.26], [-3.53, 0.0, 10.67], [-1.76, 0.0, 12.44], [-3.53, 2.37, 14.85], [-1.76, 2.37, 16.62], [-1.76, 0.0, 17.03], [-3.53, 2.37, 18.24], [-3.53, 0.0, 18.64], [-1.76, 0.0, 20.42], [-3.53, 2.37, 22.82], [-1.76, 2.38, 24.61], [-1.77, 0.0, 25.03], [-3.53, 2.38, 26.22], [-3.54, 0.01, 26.63], [-1.77, 0.04, 28.44], [0.0, 2.37, 6.87], [-8.81, 2.37, 8.65], [-8.81, 0.0, 9.05], [0.0, 2.37, 10.26], [0.0, 0.0, 10.67], [-8.81, 0.0, 12.44], [0.0, 2.37, 14.85], [-8.81, 2.37, 16.62], [-8.81, 0.0, 17.03], [0.0, 2.37, 18.24], [0.0, 0.0, 18.64], [-8.81, 0.0, 20.42], [0.0, 2.37, 22.82], [-8.82, 2.38, 24.6], [-8.82, 0.0, 25.01], [-0.0, 2.38, 26.22], [0.01, 0.01, 26.63], [-8.81, -0.06, 28.39], [-6.48, 3.37, 50.03], [-4.96, 2.28, 50.5], [-8.3, 3.43, 50.65], [-9.36, 4.12, 49.39], [-8.71, 1.0, 49.19], [-0.52, 4.18, 49.69], [-3.0, 0.68, 49.34], [-5.71, 0.09, 49.02], [-4.48, 1.51, 48.97], [-2.07, 3.95, 48.38], [-1.13, 2.26, 47.91], [-6.31, 2.52, 48.11], [-3.88, 3.05, 48.03], [-9.03, 3.31, 47.82], [-7.99, 1.61, 47.41], [-5.52, 3.93, 47.02], [-4.48, 0.7, 46.92], [-7.1, 4.68, 46.65], [-9.71, 0.85, 46.6], [-1.77, 4.74, 46.49], [-0.78, 1.55, 46.36], [-8.92, 3.95, 45.8], [-7.82, 2.29, 45.42], [-2.36, 2.36, 45.39], [-0.06, 3.06, 45.36], [-5.14, 3.16, 45.47], [-4.08, 1.47, 45.01], [-1.63, 3.87, 44.43], [-0.62, 0.67, 44.28], [-3.27, 4.53, 44.15], [-5.87, 0.86, 44.12], [-8.52, 4.73, 43.99], [-7.51, 1.52, 43.84], [-5.06, 3.92, 43.36], [-3.95, 2.2, 43.0], [-9.11, 2.34, 42.92], [-6.78, 3.06, 42.88], [-1.36, 3.18, 42.81], [-0.26, 1.47, 42.44], [-8.38, 3.87, 41.96], [-7.37, 0.66, 41.81], [-10.02, 4.53, 41.68], [-2.05, 0.86, 41.65], [-4.7, 4.72, 41.52], [-3.68, 1.52, 41.37], [-1.23, 3.91, 40.89], [-0.12, 2.2, 40.53], [-5.28, 2.33, 40.46], [-2.95, 3.05, 40.41], [-8.11, 3.18, 40.34], [-7.01, 1.47, 39.97], [-4.56, 3.86, 39.49], [-3.54, 0.66, 39.34], [-6.19, 4.52, 39.21], [-8.8, 0.85, 39.18], [-0.87, 4.72, 39.05], [-10.43, 1.51, 38.9], [-7.98, 3.91, 38.42], [-6.87, 2.19, 38.06], [-1.46, 2.33, 37.99], [-9.7, 3.04, 37.94], [-4.29, 3.17, 37.87], [-3.18, 1.46, 37.5], [-0.73, 3.86, 37.02], [-10.29, 0.65, 36.87], [-2.37, 4.52, 36.74], [-4.97, 0.85, 36.72], [-7.62, 4.71, 36.58], [-6.61, 1.52, 36.43], [-4.15, 3.88, 35.95], [-3.1, 2.22, 35.47], [-8.22, 2.33, 35.54], [-5.89, 3.05, 35.5], [-0.43, 3.07, 35.45], [-9.94, 1.43, 35.05], [-7.5, 3.85, 34.55], [-6.49, 0.66, 34.38], [-9.14, 4.56, 34.28], [-1.14, 0.67, 34.26], [-3.76, 4.63, 34.05], [-2.74, 1.42, 33.91], [-0.28, 3.76, 33.53], [-9.81, 2.13, 33.15], [-4.41, 2.29, 32.99], [-1.96, 2.84, 32.79], [-7.14, 3.08, 33.02], [-6.22, 1.45, 32.52], [-3.82, 3.83, 32.02], [-2.61, 0.54, 31.92], [-5.31, 4.67, 31.69], [-7.77, 1.16, 31.29], [-10.23, 4.41, 31.77], [-9.52, 1.27, 31.6], [-10.54, 2.03, 30.33], [-3.44, 2.98, 30.5], [-1.8, 2.01, 30.87]], "largest_force_eV_per_A": 0.051}, "notes_on_the_results": {"warnings": ["NiWO₄'s bare levels, and so the dipole, are those of its partly filled plane, and may be far from a real surface's. So may the line-up, where the crystals hardly bond.", "Real CrSBr is an antiferromagnet, whose ferromagnetic layers alternate in direction."]}, "run_times": ["structure search with the learned potential PET-MAD and D3 (150 atoms): 351 s on 16 vCPUs (AMD EPYC).", "r²SCAN+rVV10 potentials and edges of a bulk crystal in our DFT code, 2 runs (6 to 24 atoms): 9 to 18 s each on 16 vCPUs (AMD EPYC).", "HSE06 band edges of a bulk crystal in our DFT code (6 atoms): 20 s on 16 vCPUs (Intel Xeon).", "HSE06 band edges of a bulk crystal in our DFT code (24 atoms): 15 s on 60 vCPUs (AMD EPYC).", "r²SCAN+rVV10 relaxation of a slab in our DFT code, 3 runs (54 to 150 atoms): 17 to 1,677 s each on 16 vCPUs (AMD EPYC, Intel Xeon).", "r²SCAN+rVV10 single point of a slab in our DFT code (150 atoms): 340 s on 60 vCPUs (Intel Xeon).", "r²SCAN+rVV10 single point of a slab in our DFT code, 2 runs (54 to 96 atoms): 13 to 324 s each on 16 vCPUs (AMD EPYC, Intel Xeon)."]}